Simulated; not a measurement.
{"material": "P4₂/nmc HfO₂(001) on Pnma Ca₂Sn(001)", "family": "junctions of semiconductors and insulators", "design": {"substrate": "Ca2Sn", "film": "HfO2 P4_2/nmc", "fit": 1}, "method": "One abrupt interface between two stoichiometric slabs in vacuum, at 0 K, with the film strained to the substrate. Each crystal was relaxed beforehand in r²SCAN+rVV10 in VASP. The learned potential PET-MAD ranked its faces and endings, and with D3 chose the arrangement, and but for a ferromagnet set the film's thinning and inner displacements and each slab's far face, which DFT holds as they are. r²SCAN+rVV10 in our DFT code (PAW, 480 eV, dipole correction) relaxed up to 6 Å on each side of the interface, and the same atoms of each slab alone, for up to three pairs of endings. The values are those of the pair with the highest work of separation less what its two cuts cost in the potential. Band edges are those of the unstrained bulk crystals in HSE06, plus any spin–orbit shift from r²SCAN in VASP, lined up by the atoms' potentials in each slab's middle, and followed to the interface along any field there.", "check_against_measurements": {"summary": "The valence offsets were compared with published measurements on 103 pairs, whatever face was measured, and the conduction offsets on 40, many of them derived from measured gaps. They were 0.91 and 0.93 eV off (root mean square). Half of the valence offsets were within 0.38 eV, but 19 missed by over 1 eV, and the worst by 3.9 eV. Sorted afterwards, those with a face that is said to be made neutral by a partly filled plane, or with a warning of a field, did no better than predicting no change, and those with a gap of over 6 eV were about 1.2 eV off. The work and the dipole are unchecked. About a fifth of the library was added after this comparison: most of its magnets, ordered alloys and semimetals, every crystal of over 24 atoms, and those with Pr, Nd or a noble gas.", "properties": {"valence offset": {"bar": "missed, with a mean error in a change of 0.92 eV, against a bar of 0.35 and 1.76 for predicting no change", "least_change_taken_as_resolved": "0.95 eV"}, "conduction offset": {"bar": "missed, with a mean error in a change of 0.70 eV, against a bar of 0.35 and 1.42 for predicting no change", "least_change_taken_as_resolved": "0.95 eV"}}}, "warnings": ["Nothing tests whether the two crystals would react, or whether this interface could be grown. Other faces, endings or oxygen contents can give very different values."], "caution": "Some of these results are doubtful; see the notes after them.", "substrate": {"formula": "Ca2Sn", "space_group": "Pnma", "lattice_lengths_A": [7.907, 5.04, 9.531], "face": "(001)", "cells_in_the_ending": 1, "outer_planes_before_relaxing": "Ca, Sn at 0.7 Å, Ca at 1.1 Å, Ca at 2.4 Å", "hse06_gap_eV": 0.38, "spin_orbit_coupling_included": true, "bare_ionisation_energy_eV": 2.77, "bare_electron_affinity_eV": 2.39}, "film": {"formula": "HfO2", "space_group": "P4_2/nmc", "lattice_lengths_A": [3.564, 3.564, 5.152], "face": "(001)", "cells_in_the_ending": 1, "outer_planes_before_relaxing": "O, Hf at 1.0 Å, O at 2.1 Å, O at 2.6 Å", "hse06_gap_eV": 6.3, "spin_orbit_coupling_included": true, "bare_ionisation_energy_eV": 8.73, "bare_electron_affinity_eV": 2.43}, "fit": "6 cells of HfO₂(001) on 2 of Ca₂Sn(001), with [110] along [010], in 79.7 Å² and 186 atoms; the film is strained by +4.6% and +0.0% in the plane and −0.7% along its normal", "values": {"valence_offset_eV": -5.74, "conduction_offset_eV": 0.19, "work_of_separation_J_per_m2": 1.26, "shortest_distance_across_A": 2.23, "interface_dipole_eV": 0.23, "alignment": "straddling (type I), with the lower conduction edge in Ca₂Sn and the higher valence edge in Ca₂Sn"}, "standard_errors": {}, "definitions": {"valence_offset_eV": "The film's valence edge less the substrate's.", "conduction_offset_eV": "The film's conduction edge less the substrate's.", "work_of_separation_J_per_m2": "The energy to part the interface into two relaxed slabs, with the film still strained.", "shortest_distance_across_A": "The shortest distance between an atom of the substrate and one of the film.", "interface_dipole_eV": "How far joining raises the film's levels against the substrate's, from where a common vacuum level puts them."}, "search": ["the learned potential PET-MAD, with D3's dispersion, relaxed 32 placings, and has a work of separation of 1.46 J/m² for this one", "Ca₂Sn ends, before relaxing and in one cell of its face, in Ca, Sn at 0.7 Å, Ca at 1.1 Å, Ca at 2.4 Å", "HfO₂ ends, before relaxing and in one cell of its face, in O, Hf at 1.0 Å, O at 2.1 Å, O at 2.6 Å"], "other_endings": [], "bonding": "shortest distance across 2.23 Å (O–Ca, the film's atom first); contacts within 1.17 times their covalent radii and 0.7 Å of both atoms' shortest: O–Ca 8.8 per nm² at 2.23–2.45 Å, Hf–Sn 3.8 per nm² at 3.00–3.21 Å", "structure": {"cell_A": [[5.04, 0.0, 0.0], [0.0, 15.814, 0.0], [0.0, 0.0, 56.0]], "symbols": "Ca Sn Ca Ca Sn Ca Ca Sn Ca Ca Sn Ca Ca Sn Ca Ca Sn Ca Ca Sn Ca Ca Sn Ca Ca Sn Ca Ca Sn Ca Ca Sn Ca Ca Sn Ca Ca Sn Ca Ca Sn Ca Ca Sn Ca Ca Sn Ca Ca Sn Ca Ca Sn Ca Ca Sn Ca Ca Sn Ca O Hf O O Hf O O Hf O O Hf O O Hf O O Hf O O Hf O O Hf O O Hf O O Hf O O Hf O O Hf O O Hf O O Hf O O Hf O O Hf O O Hf O O Hf O O Hf O O Hf O O Hf O O Hf O O Hf O O Hf O O Hf O O Hf O O Hf O O Hf O O Hf O O Hf O O Hf O O Hf O O Hf O O Hf O O Hf O O Hf O O Hf O O Hf O O Hf O O Hf O O Hf O O Hf O", "substrate_atoms": 60, "positions_from_the_learned_potential_A": [[3.78, 3.78, 7.37], [1.26, 2.05, 7.93], [1.25, 6.81, 8.06], [3.78, 1.15, 9.53], [3.77, 5.93, 9.83], [1.26, 3.79, 10.61], [1.26, 7.76, 11.82], [3.78, 1.98, 12.56], [3.78, 5.2, 12.93], [1.26, 2.71, 14.28], [1.26, 5.93, 14.65], [3.78, 0.18, 15.36], [3.78, 4.13, 16.62], [1.26, 1.97, 17.33], [1.26, 6.67, 17.7], [3.78, 1.24, 19.05], [3.78, 5.93, 19.41], [1.26, 3.77, 20.12], [1.26, 7.73, 21.39], [3.78, 1.98, 22.1], [3.78, 5.2, 22.46], [1.26, 2.71, 23.81], [1.26, 5.93, 24.18], [3.78, 0.16, 24.93], [3.78, 4.06, 26.11], [1.26, 1.78, 26.82], [1.28, 6.84, 27.19], [3.75, 1.01, 28.79], [3.79, 5.84, 28.61], [1.27, 3.99, 29.31], [3.78, 11.69, 7.37], [1.26, 9.96, 7.93], [1.25, 14.72, 8.06], [3.78, 9.06, 9.53], [3.77, 13.83, 9.83], [1.26, 11.69, 10.61], [1.26, 15.67, 11.82], [3.78, 9.89, 12.56], [3.78, 13.1, 12.93], [1.26, 10.62, 14.28], [1.26, 13.83, 14.65], [3.78, 8.09, 15.36], [3.78, 12.04, 16.62], [1.26, 9.88, 17.33], [1.26, 14.57, 17.7], [3.78, 9.15, 19.05], [3.78, 13.84, 19.41], [1.26, 11.68, 20.12], [1.26, 15.64, 21.39], [3.78, 9.89, 22.1], [3.78, 13.1, 22.46], [1.26, 10.62, 23.81], [1.26, 13.83, 24.18], [3.79, 8.11, 25.05], [3.77, 11.89, 26.27], [1.22, 9.9, 26.81], [1.25, 14.45, 27.3], [3.7, 9.02, 29.2], [3.78, 13.58, 29.13], [1.45, 11.7, 29.48], [3.09, 12.59, 48.63], [4.4, 11.25, 47.77], [2.94, 10.13, 46.92], [2.69, 13.11, 45.92], [1.2, 12.01, 45.02], [2.54, 10.74, 44.1], [2.51, 13.35, 43.4], [3.6, 11.87, 42.44], [2.35, 10.55, 41.43], [2.35, 13.19, 40.89], [1.08, 11.87, 39.88], [2.35, 10.56, 38.87], [2.35, 13.19, 38.33], [3.6, 11.87, 37.32], [2.46, 10.36, 36.27], [2.56, 12.84, 35.58], [1.28, 11.55, 34.64], [2.38, 10.14, 33.65], [3.04, 13.49, 32.95], [4.52, 12.51, 32.02], [2.04, 9.86, 30.57], [3.09, 2.05, 48.63], [4.4, 0.71, 47.77], [2.94, 15.41, 46.92], [2.69, 2.56, 45.92], [1.2, 1.47, 45.02], [2.54, 0.2, 44.1], [2.51, 2.81, 43.4], [3.6, 1.33, 42.44], [2.35, 0.01, 41.43], [2.35, 2.64, 40.89], [1.08, 1.33, 39.88], [2.35, 0.02, 38.87], [2.35, 2.65, 38.33], [3.6, 1.33, 37.32], [2.63, 15.55, 36.19], [2.38, 2.37, 35.77], [1.53, 1.02, 34.56], [3.09, 0.06, 33.58], [2.77, 2.66, 33.22], [4.23, 1.57, 32.29], [3.04, 0.72, 30.92], [0.57, 15.23, 48.63], [1.88, 13.89, 47.77], [0.42, 12.77, 46.92], [0.17, 15.74, 45.92], [3.72, 14.65, 45.02], [0.02, 13.38, 44.1], [5.03, 0.18, 43.4], [1.08, 14.51, 42.44], [4.87, 13.19, 41.43], [4.87, 0.01, 40.89], [3.6, 14.51, 39.88], [4.87, 13.19, 38.87], [4.87, 0.02, 38.33], [1.08, 14.51, 37.32], [4.94, 13.16, 36.34], [0.18, 15.67, 35.54], [3.85, 14.26, 34.81], [0.32, 13.17, 33.81], [0.67, 0.21, 32.65], [2.14, 14.89, 31.76], [1.04, 13.3, 31.22], [3.09, 7.32, 48.63], [4.4, 5.98, 47.77], [2.94, 4.86, 46.92], [2.69, 7.83, 45.92], [1.2, 6.74, 45.02], [2.54, 5.47, 44.1], [2.51, 8.08, 43.4], [3.6, 6.6, 42.44], [2.35, 5.28, 41.43], [2.35, 7.91, 40.89], [1.08, 6.6, 39.88], [2.35, 5.29, 38.87], [2.35, 7.92, 38.33], [3.6, 6.6, 37.32], [2.66, 4.96, 36.41], [2.47, 7.64, 35.61], [1.06, 6.6, 34.53], [2.38, 5.13, 33.9], [2.24, 7.48, 32.68], [3.65, 6.44, 31.69], [2.38, 4.87, 31.16], [0.57, 4.68, 48.63], [1.88, 3.34, 47.77], [0.42, 2.23, 46.92], [0.17, 5.2, 45.92], [3.72, 4.1, 45.02], [0.02, 2.84, 44.1], [5.03, 5.45, 43.4], [1.08, 3.96, 42.44], [4.87, 2.64, 41.43], [4.87, 5.28, 40.89], [3.6, 3.96, 39.88], [4.87, 2.65, 38.87], [4.87, 5.29, 38.33], [1.08, 3.96, 37.32], [4.78, 2.7, 36.37], [0.07, 5.19, 35.6], [3.66, 3.81, 34.94], [0.21, 2.61, 33.87], [4.98, 5.48, 32.86], [1.31, 3.97, 32.54], [0.25, 2.84, 31.14], [0.57, 9.96, 48.63], [1.88, 8.61, 47.77], [0.42, 7.5, 46.92], [0.17, 10.47, 45.92], [3.72, 9.38, 45.02], [0.02, 8.11, 44.1], [5.03, 10.72, 43.4], [1.08, 9.23, 42.44], [4.87, 7.91, 41.43], [4.87, 10.55, 40.89], [3.6, 9.24, 39.88], [4.87, 7.92, 38.87], [4.87, 10.56, 38.33], [1.08, 9.23, 37.32], [4.94, 7.87, 36.28], [4.97, 10.47, 35.66], [3.66, 9.1, 34.84], [4.97, 8.11, 33.71], [0.06, 10.78, 32.77], [1.1, 9.09, 32.09], [4.66, 8.12, 31.09]], "relaxed_positions_A": [[3.78, 3.78, 7.37], [1.26, 2.05, 7.93], [1.25, 6.81, 8.06], [3.78, 1.15, 9.53], [3.77, 5.93, 9.83], [1.26, 3.79, 10.61], [1.26, 7.76, 11.82], [3.78, 1.98, 12.56], [3.78, 5.2, 12.93], [1.26, 2.71, 14.28], [1.26, 5.93, 14.65], [3.78, 0.18, 15.36], [3.78, 4.13, 16.62], [1.26, 1.97, 17.33], [1.26, 6.67, 17.7], [3.78, 1.24, 19.05], [3.78, 5.93, 19.41], [1.26, 3.77, 20.12], [1.26, 7.73, 21.39], [3.78, 1.98, 22.1], [3.78, 5.2, 22.46], [1.26, 2.71, 23.81], [1.26, 5.93, 24.18], [3.78, 0.17, 24.85], [3.76, 4.09, 26.1], [1.24, 1.78, 26.86], [1.3, 6.91, 27.16], [3.73, 1.03, 28.74], [3.81, 5.9, 28.61], [1.26, 4.0, 29.24], [3.78, 11.69, 7.37], [1.26, 9.96, 7.93], [1.25, 14.72, 8.06], [3.78, 9.06, 9.53], [3.77, 13.83, 9.83], [1.26, 11.69, 10.61], [1.26, 15.67, 11.82], [3.78, 9.89, 12.56], [3.78, 13.1, 12.93], [1.26, 10.62, 14.28], [1.26, 13.83, 14.65], [3.78, 8.09, 15.36], [3.78, 12.04, 16.62], [1.26, 9.88, 17.33], [1.26, 14.57, 17.7], [3.78, 9.15, 19.05], [3.78, 13.84, 19.41], [1.26, 11.68, 20.12], [1.26, 15.64, 21.39], [3.78, 9.89, 22.1], [3.78, 13.1, 22.46], [1.26, 10.62, 23.81], [1.26, 13.83, 24.18], [3.8, 8.11, 24.95], [3.77, 11.9, 26.18], [1.23, 9.97, 26.85], [1.24, 14.46, 27.25], [3.7, 9.05, 29.14], [3.8, 13.63, 29.21], [1.46, 11.7, 29.45], [3.08, 12.62, 48.59], [4.38, 11.28, 47.72], [2.92, 10.16, 46.88], [2.68, 13.14, 45.88], [1.18, 12.04, 44.98], [2.53, 10.77, 44.06], [2.49, 13.38, 43.36], [3.59, 11.9, 42.39], [2.33, 10.58, 41.38], [2.33, 13.22, 40.84], [1.07, 11.9, 39.83], [2.34, 10.59, 38.82], [2.33, 13.22, 38.28], [3.59, 11.9, 37.27], [2.47, 10.36, 36.26], [2.55, 12.83, 35.57], [1.29, 11.52, 34.58], [2.4, 10.12, 33.64], [3.02, 13.47, 32.96], [4.5, 12.46, 32.02], [2.07, 9.9, 30.61], [3.08, 2.08, 48.59], [4.38, 0.74, 47.72], [2.92, 15.44, 46.88], [2.68, 2.59, 45.88], [1.18, 1.5, 44.98], [2.53, 0.23, 44.06], [2.49, 2.84, 43.36], [3.59, 1.36, 42.39], [2.33, 0.04, 41.38], [2.33, 2.67, 40.84], [1.07, 1.36, 39.83], [2.34, 0.05, 38.82], [2.33, 2.68, 38.28], [3.59, 1.36, 37.27], [2.64, 15.55, 36.2], [2.4, 2.37, 35.73], [1.53, 1.02, 34.48], [3.11, 0.05, 33.57], [2.74, 2.61, 33.18], [4.22, 1.53, 32.23], [3.03, 0.7, 30.89], [0.56, 15.26, 48.59], [1.86, 13.92, 47.72], [0.4, 12.8, 46.88], [0.16, 15.77, 45.88], [3.7, 14.68, 44.98], [0.01, 13.41, 44.06], [5.01, 0.21, 43.36], [1.07, 14.54, 42.39], [4.85, 13.22, 41.38], [4.85, 0.04, 40.84], [3.59, 14.54, 39.83], [4.86, 13.22, 38.82], [4.86, 0.05, 38.28], [1.07, 14.54, 37.27], [4.91, 13.19, 36.35], [0.2, 15.67, 35.52], [3.85, 14.25, 34.76], [0.29, 13.15, 33.83], [0.69, 0.19, 32.63], [2.14, 14.82, 31.68], [1.09, 13.14, 31.28], [3.08, 7.35, 48.59], [4.38, 6.01, 47.72], [2.92, 4.89, 46.88], [2.68, 7.86, 45.88], [1.18, 6.77, 44.98], [2.53, 5.5, 44.06], [2.49, 8.11, 43.36], [3.59, 6.63, 42.39], [2.33, 5.31, 41.38], [2.33, 7.94, 40.84], [1.07, 6.63, 39.83], [2.34, 5.32, 38.82], [2.33, 7.95, 38.28], [3.59, 6.63, 37.27], [2.67, 4.96, 36.4], [2.44, 7.64, 35.57], [1.1, 6.55, 34.41], [2.38, 5.06, 33.88], [2.23, 7.42, 32.62], [3.66, 6.41, 31.56], [2.4, 4.81, 31.14], [0.56, 4.71, 48.59], [1.86, 3.37, 47.72], [0.4, 2.26, 46.88], [0.16, 5.23, 45.88], [3.7, 4.13, 44.98], [0.01, 2.87, 44.06], [5.01, 5.48, 43.36], [1.07, 3.99, 42.39], [4.85, 2.67, 41.38], [4.85, 5.31, 40.84], [3.59, 3.99, 39.83], [4.86, 2.68, 38.82], [4.86, 5.32, 38.28], [1.07, 3.99, 37.27], [4.8, 2.71, 36.37], [0.07, 5.21, 35.58], [3.68, 3.8, 34.87], [0.19, 2.58, 33.85], [4.98, 5.44, 32.82], [1.31, 3.93, 32.46], [0.23, 2.81, 31.11], [0.56, 9.99, 48.59], [1.86, 8.64, 47.72], [0.4, 7.53, 46.88], [0.16, 10.5, 45.88], [3.7, 9.41, 44.98], [0.01, 8.14, 44.06], [5.01, 10.75, 43.36], [1.07, 9.26, 42.39], [4.85, 7.94, 41.38], [4.85, 10.58, 40.84], [3.59, 9.26, 39.83], [4.86, 7.95, 38.82], [4.86, 10.59, 38.28], [1.07, 9.26, 37.27], [4.88, 7.93, 36.31], [4.98, 10.49, 35.65], [3.68, 9.09, 34.81], [4.99, 8.09, 33.72], [0.06, 10.74, 32.82], [1.1, 9.06, 32.04], [4.66, 8.14, 31.07]], "largest_force_eV_per_A": 0.03}, "notes_on_the_results": {"known_limit": "The crystals have begun to react or mix, which the values include, where atoms have lost at least half of their shortest bonds to their own crystal and are bonded to the other: 1 O of HfO₂ (from Hf to Ca).", "warnings": ["The interface has rearranged, moving an atom of O in HfO₂ by 1.3 Å. The work includes that, and another search could end elsewhere."]}, "run_times": ["structure search with the learned potential PET-MAD and D3 (186 atoms): 387 s on 16 vCPUs (AMD EPYC).", "r²SCAN+rVV10 potentials and edges of a bulk crystal in our DFT code, 2 runs (6 to 12 atoms): 4 to 7 s each on 16 vCPUs (AMD EPYC).", "HSE06 band edges of a bulk crystal in our DFT code, 2 runs (6 to 12 atoms): 7 to 13 s each on 16 vCPUs (AMD EPYC).", "r²SCAN+rVV10 relaxation of a slab in our DFT code, 3 runs (60 to 186 atoms): 99 to 1,561 s each on 16 vCPUs (AMD EPYC, Intel Xeon).", "r²SCAN+rVV10 single point of a slab in our DFT code, 3 runs (60 to 186 atoms): 58 to 374 s each on 16 vCPUs (AMD EPYC, Intel Xeon)."]}